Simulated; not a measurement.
{"material": "amorphous Al₅₅Y₄₀Si₅ oxide", "family": "silicate, aluminate and oxynitride glasses", "design": {"Al": 55, "Mg": 0, "Sr": 0, "La": 0, "Y": 40, "Sc": 0, "Ta": 0, "Ti": 0, "nitrogen": 0}, "nominal_atomic_percent": {"Al": 21.78, "Y": 15.84, "Si": 1.98, "O": 60.4}, "method": "One small cell of this glass, which a learned potential quenched from the melt. r²SCAN in the DFT code relaxed the atoms without spin, in a cell whose volume the potential had set, and HSE06 was run on the result. A gap lies between a cell's highest filled and lowest empty levels at Γ, so tail and defect states count. The formation energy is from the elements' crystals and O₂ and N₂ molecules, with no correction. The quench is many orders of magnitude faster than any real melt's, and the glass has no hydrogen or pores, so a deposited film may be denser or lighter. This composition may crystallise or unmix when it is really melted.", "check_against_measurements": "None of these values has been checked against measurements.", "atoms_in_the_cell": {"Al": 17, "O": 49, "Si": 2, "Y": 13}, "shows_crystalline_order": false, "formation_energy_ev_per_atom": -3.387, "r2scan_gap_ev": 4.183, "hse06_gap_ev": 5.254, "relaxation": {"converged": true, "steps": 6, "energy_change_ev": -0.078, "largest_force_left_ev_per_angstrom": 0.032}, "structure_from_the_learned_potential": {"cubic_cell_side_angstrom": 10.127, "positions_angstrom": {"Al": [[7.608, 0.236, 7.754], [2.655, 6.305, 0.31], [9.752, 7.644, 3.067], [5.418, 10.09, 5.702], [8.477, 1.673, 5.458], [1.305, 3.689, 4.899], [0.911, 6.504, 5.547], [9.081, 9.549, 0.744], [3.349, 5.423, 6.0], [6.691, 2.928, 3.035], [8.428, 8.365, 5.798], [2.908, 9.755, 0.991], [0.591, 1.246, 6.879], [4.192, 1.975, 4.35], [5.242, 5.052, 8.967], [1.142, 1.466, 9.95], [5.529, 1.559, 0.008]], "O": [[4.576, 0.067, 0.345], [6.583, 3.918, 8.833], [9.477, 8.303, 9.698], [0.962, 3.305, 0.051], [4.765, 5.102, 7.209], [6.818, 0.991, 6.316], [2.256, 1.346, 1.219], [0.259, 2.132, 5.361], [4.545, 2.235, 8.791], [7.818, 1.777, 3.766], [6.941, 1.028, 9.148], [10.028, 4.937, 5.607], [4.25, 1.479, 6.066], [2.649, 9.288, 2.73], [8.708, 4.273, 0.84], [3.59, 5.048, 9.603], [7.517, 5.916, 6.221], [9.077, 1.188, 7.48], [3.318, 7.901, 0.562], [2.472, 3.824, 6.373], [2.517, 2.465, 3.923], [9.859, 7.519, 6.501], [5.447, 7.297, 2.521], [2.171, 6.533, 6.896], [6.463, 8.6, 5.193], [2.14, 5.411, 4.565], [7.665, 4.508, 3.153], [6.194, 2.387, 1.423], [1.14, 6.279, 9.495], [7.946, 3.329, 6.183], [1.909, 9.853, 9.503], [1.014, 7.698, 4.154], [9.798, 9.27, 2.38], [9.587, 1.015, 0.199], [2.551, 5.619, 1.892], [5.161, 0.474, 3.968], [8.978, 9.973, 5.084], [1.493, 1.967, 8.185], [4.532, 6.491, 5.098], [7.661, 8.662, 7.446], [0.232, 3.883, 3.071], [1.543, 9.947, 6.51], [5.373, 3.303, 4.2], [7.398, 9.274, 1.258], [4.697, 9.211, 7.106], [8.344, 7.582, 4.087], [6.049, 6.639, 9.221], [9.468, 6.254, 2.037], [9.253, 4.695, 8.079]], "Si": [[8.658, 4.767, 6.523], [9.114, 4.655, 2.369]], "Y": [[1.023, 8.204, 8.158], [2.1, 3.457, 1.915], [1.121, 10.104, 4.089], [8.426, 2.772, 9.427], [9.037, 6.19, 9.798], [5.717, 3.009, 6.924], [6.514, 6.268, 4.078], [3.235, 7.162, 3.26], [5.785, 7.319, 7.04], [5.595, 8.205, 0.593], [1.728, 4.312, 8.368], [7.266, 9.775, 3.38], [3.39, 0.611, 7.958]]}}, "structure_relaxed_by_dft": {"cubic_cell_side_angstrom": 10.127, "positions_angstrom": {"Al": [[7.591, 0.253, 7.754], [2.68, 6.318, 0.328], [9.772, 7.639, 3.067], [5.398, 10.072, 5.713], [8.464, 1.672, 5.464], [1.296, 3.676, 4.903], [0.914, 6.501, 5.539], [9.091, 9.539, 0.732], [3.345, 5.408, 5.984], [6.657, 2.937, 3.053], [8.432, 8.372, 5.805], [2.909, 9.767, 0.997], [0.597, 1.253, 6.884], [4.173, 1.944, 4.368], [5.245, 5.041, 8.969], [1.147, 1.468, 9.973], [5.523, 1.588, 0.008]], "O": [[4.568, 0.088, 0.309], [6.589, 3.916, 8.824], [9.493, 8.287, 9.686], [0.975, 3.311, 0.074], [4.732, 5.089, 7.223], [6.796, 0.984, 6.31], [2.262, 1.352, 1.236], [0.251, 2.138, 5.37], [4.527, 2.272, 8.795], [7.792, 1.788, 3.772], [6.948, 1.064, 9.156], [10.016, 4.954, 5.582], [4.237, 1.46, 6.083], [2.669, 9.303, 2.744], [8.692, 4.263, 0.834], [3.613, 5.037, 9.657], [7.526, 5.919, 6.241], [9.068, 1.2, 7.463], [3.334, 7.913, 0.568], [2.464, 3.811, 6.359], [2.501, 2.416, 3.92], [9.875, 7.534, 6.494], [5.437, 7.288, 2.502], [2.173, 6.528, 6.877], [6.45, 8.578, 5.192], [2.14, 5.391, 4.554], [7.65, 4.51, 3.151], [6.11, 2.414, 1.456], [1.185, 6.274, 9.481], [7.945, 3.331, 6.183], [1.901, 9.857, 9.509], [1.026, 7.702, 4.157], [9.837, 9.251, 2.355], [9.586, 1.011, 0.191], [2.538, 5.643, 1.904], [5.146, 0.455, 3.984], [8.969, 9.983, 5.078], [1.483, 1.969, 8.202], [4.535, 6.474, 5.09], [7.649, 8.682, 7.444], [0.219, 3.862, 3.052], [1.543, 9.958, 6.496], [5.34, 3.282, 4.22], [7.415, 9.269, 1.262], [4.688, 9.185, 7.126], [8.364, 7.595, 4.085], [5.99, 6.652, 9.214], [9.478, 6.239, 2.042], [9.295, 4.666, 8.062]], "Si": [[8.663, 4.767, 6.516], [9.097, 4.638, 2.357]], "Y": [[1.056, 8.205, 8.128], [2.118, 3.479, 1.921], [1.118, 0.014, 4.049], [8.454, 2.777, 9.393], [9.126, 6.168, 9.799], [5.708, 3.016, 6.91], [6.516, 6.31, 4.056], [3.232, 7.173, 3.26], [5.778, 7.299, 7.031], [5.598, 8.222, 0.578], [1.804, 4.278, 8.388], [7.261, 9.786, 3.394], [3.401, 0.615, 7.99]]}}, "run_times": ["a learned potential's quench at 7 K/ps in LAMMPS, 4 melts to a run, 4 runs (399 atoms): 2,610 to 3,578 s each on 4 vCPUs (AMD EPYC).", "a learned potential's quench of 6 small cells in LAMMPS (81 atoms): 342 s on 4 vCPUs (AMD EPYC).", "r²SCAN relaxation, 6 runs (78 to 81 atoms): 29 to 83 s each on 16 vCPUs (Intel Xeon).", "r²SCAN single point, 6 runs (78 to 81 atoms): 7 to 22 s each on 16 vCPUs (Intel Xeon).", "HSE06 single point, 6 runs (78 to 81 atoms): 17 to 30 s each on 16 vCPUs (Intel Xeon)."]}